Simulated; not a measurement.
{"property": "local vibrational modes of a defect", "host": "anatase TiO₂", "formula": "TiO2", "defect": "Al on a site of Ti paired with an interstitial H", "symbol": "Al_Ti–H_i", "charge": "0", "space_group_of_the_host": "I4_1/amd", "series": ["Local modes of an interstitial H paired with another defect, in anatase TiO₂", "Local modes of Al_Ti–H_i in anatase TiO₂, by charge", "Local modes of Al_Ti–H_i(0) across hosts"], "method": "Every value is calculated by DFT, and not measured, in the plane-wave PAW program VASP 6.6.1, and is in the meta-GGA r²SCAN unless it's under another method's name. The cell has 72 sites, on the lattice of r²SCAN in our DFT code, with one mean-value k-point, a cutoff of 500 eV and the PAW files Al, H_GW, O_GW_new and Ti_sv_GW. Each run began with a rough one in PBEsol. The form and spin that it starts from were the lowest at this charge in HSE06, in a search of many sites, shapes and spins in our DFT code, on an earlier build, in which this charge is stable for some Fermi levels. That leaves out states whose carrier spreads into the host's bands. Such a search misses a lower form in about 4% of cases. r²SCAN relaxed that start, and moved each light atom (H#2 and Al#1) by ±0.02 Å along three axes. The other force constants began as the perfect supercell's in r²SCAN, with guessed springs for new bonds. Those that a local mode needs were then calculated, by further moves along it, until at least 95% of it lay along calculated moves. That analysis is by our own code. To compare methods, the screened hybrid HSE06 and the GGAs PBEsol and RPBE were each set to relax the defect in that cell, and to move it there along the highest of those modes, up to three (only the highest of a degenerate set), allowing for a small change in their shape. All keep that one lattice. Each method's own would change its values. A stretch's anharmonic levels solve Schrödinger's equation on r²SCAN's curve along that mode alone. That leaves out its coupling to bends, rotation and the neighbours' own motion, which matters most for H between two atoms or in a strong hydrogen bond. There is no dispersion term, spin–orbit coupling, temperature or zero-point expansion of the lattice.", "lab_check": "For modes of H, r²SCAN passed a check against 43 measured lines, mostly stretches, in Si, Ge, III–V and II–VI compounds and oxides. Taking the anharmonic fundamental where one is given, it was 3.3% off on average and 12% at worst, and its changes between defects in one host were 15% off, with the right sign in all 61 that were over 3%. Ten of those stretches have only a harmonic value, which was 5% too high on average. With the same anharmonic shifts, HSE06 was about 4% off (mostly too high), PBEsol 6% (mostly too low) and RPBE 3%. For modes of heavier atoms, r²SCAN passed a check against 45 measured lines in semiconductors, with none in an oxide. It found no mode for one. Its harmonic values of the rest were 2.0% off on average and 9% at worst, and its changes between defects in one host were 8% off, with the right sign in 269 of the 270 that were over 3%. HSE06 was about 2% off, and PBEsol and RPBE 3 to 4% too low. Over both H and heavier atoms, 45 isotope shifts were 4.6% off. Most of the measured lines were read in abstracts, reviews and tables, and no mode in a gap of the host's bands was among them.", "known_error": "In 95 defects in oxides, nitrides and other crystals with wide gaps, a cell of about twice this size changed local modes by 0.5% on average and 2.6% at most, but for one that relaxed otherwise. A 2×2×2 k-mesh changed those of about 120 defects by 0.2% on average and 3% at most. Harder PAW files at 950 eV changed 115 defects' modes by 0.5% on average and 7% at most. Moving every atom changed three defects' by at most 0.2%. A mode near a band's edge can count as local in one cell and not in another, and one can be missed if it's weakly localised, above all in a gap, or if it lies mostly on a displaced neighbour. Under 1,000 cm⁻¹ HSE06's values, which come from its forces, are now and then rough. ", "definitions": "A local mode here lies outside the perfect crystal's phonon bands (over 1% above their top, or in a gap and 2.5% clear of them), and has at least 30% of its kinetic energy on the light atoms and their neighbours. The defect's other atoms may have modes of their own, which are given apart, and only where they were calculated and lie over 2% above the bands. The point group is that of the atoms within about 3 Å of the defect, to 0.05 Å. Modes that it makes degenerate are given as one, at their mean, since the cell's shape and its k-points can split them, and can lower the point group too. Wavenumbers are harmonic unless they're called anharmonic, and are for each element's commonest isotope. Whether a mode shows in infrared absorption or Raman scattering isn't calculated. A light atom's force constants and own wavenumbers are with every other atom held, along its three principal axes, and aren't lines of a spectrum. Its quartiles are those of the wavenumbers among which its kinetic energy along that axis is shared once all atoms move. Inside the host's bands these are rough, since they rest mostly on the perfect crystal's force constants, and are no sharp lines. A small v is a vacancy.", "structure_in_r²SCAN": {"shape": "One Al lies on a 6-fold site of Ti, with 6 O at 1.85 to 1.95 Å and 1 H at 2.29 Å. One H lies between the sites, with 1 O at 0.98 Å. Those two atoms are 2.29 Å apart.", "point_group": "C1", "atoms_Å": {"Al#1": "0.000 0.000 0.000", "H#2": "-1.233 1.930 -0.145", "O#3": "-0.266 1.914 -0.269", "O#4": "0.010 -1.811 -0.395", "O#5": "1.841 0.129 0.338", "O#6": "-0.018 0.028 1.909", "O#7": "-1.885 0.018 0.350", "O#8": "0.012 0.107 -1.915"}, "largest_force_left_eV/Å": 0.008}, "electrons_in_r²SCAN": {"net_spin_μB": 0, "least_gap_within_one_spin_at_the_k_point_eV": 3.06, "energies_of_other_net_spins_above_it_unrelaxed_eV": {"2 μB": 3.05}}, "top_of_the_host's_phonon_bands_in_r²SCAN": "886 cm⁻¹, from the force constants of a perfect cell of 162 sites. Those lack the long-range field of the longest longitudinal optical waves, which may lie higher, or in a gap. Without that field a gap among the optical bands can also close, and a mode in it then isn't listed.", "local_modes": [{"r²SCAN_wavenumber_cm⁻¹": 3578, "degeneracy": 1, "lies": "304% above the host's phonon bands", "motion": "It mainly stretches O#3–H#2.", "shares_of_its_kinetic_energy": {"H#2": 0.94, "O#3": 0.06}, "moves_for_a_longest_of_1": {"H#2": "-0.99 0.02 0.13", "O#3": "0.06 0.00 -0.01"}, "changes_of_bonds_with_those_moves": {"H#2–O#3": 1.06, "Al#1–H#2": 0.54}, "direction_of_H#2's_move": "82° from the c axis", "isotopes_in_r²SCAN": [{"change": "D in place of H at H#2", "wavenumber_cm⁻¹": 2601, "shift_cm⁻¹": -976.7, "ratio_of_H's_to_D's": 1.375}, {"change": "¹⁸O in place of ¹⁶O at O#3", "wavenumber_cm⁻¹": 3567, "shift_cm⁻¹": -11.1}], "anharmonic_in_r²SCAN": {"fundamental_cm⁻¹": 3399, "change_from_the_harmonic_%": -5.0, "first_overtone_cm⁻¹": 6613, "fundamental_with_D_cm⁻¹": 2507, "ratio_of_H's_to_D's": 1.356, "change_in_O#3–H#2_in_Å_and_energy_in_eV": ["-0.254 2.880", "-0.127 0.493", "0.000 0.000", "0.127 0.269", "0.254 0.822", "0.381 1.430", "0.508 1.985"]}, "by_method_cm⁻¹": {"r²SCAN": 3578, "HSE06": 3643, "PBEsol": 3416, "RPBE": 3521}, "methods'_range_as_%_of_their_mean": 6.4}, {"r²SCAN_wavenumber_cm⁻¹": 980, "degeneracy": 1, "lies": "11% above the host's phonon bands", "motion": "H#2 moves across its bond to O#3: a bend, or wag.", "shares_of_its_kinetic_energy": {"H#2": 0.85, "O#3": 0.05}, "moves_for_a_longest_of_1": {"H#2": "0.00 0.99 -0.12", "O#3": "-0.01 -0.06 0.01"}, "changes_of_bonds_with_those_moves": {"Al#1–H#2": 0.86}, "direction_of_H#2's_move": "83° from the c axis", "isotopes_in_r²SCAN": [{"change": "D in place of H at H#2", "no_value": "It then mixes with other modes, or no longer counts as local."}, {"change": "¹⁸O in place of ¹⁶O at O#3", "wavenumber_cm⁻¹": 978, "shift_cm⁻¹": -2.5}], "by_method_cm⁻¹": {"r²SCAN": 980, "HSE06": 984, "PBEsol": 912, "RPBE": 950}, "methods'_range_as_%_of_their_mean": 7.5}], "light_atoms_in_r²SCAN": [{"atom": "H#2", "neighbours_Å": {"O#3": 0.976}, "nearest_N_O_or_F_that_it_faces": "O#7, at 2.08 Å from it and 2.57 Å from O#3, with an angle of 109° at the H", "principal_axes": [{"axis": "-0.99 0.02 0.13", "force_constant_eV/Å²": 44.8, "own_wavenumber_cm⁻¹": 3477, "quartiles_cm⁻¹": [3580, 3580, 3580]}, {"axis": "0.00 -0.99 0.12", "force_constant_eV/Å²": 3.25, "own_wavenumber_cm⁻¹": 937, "quartiles_cm⁻¹": [980, 980, 980]}, {"axis": "0.13 0.12 0.98", "force_constant_eV/Å²": 2.0, "own_wavenumber_cm⁻¹": 734, "quartiles_cm⁻¹": [730, 730, 800]}], "harmonic_zero_point_energy_saved_by_D_meV": 91}, {"atom": "Al#1", "neighbours_Å": {"O#4": 1.854, "O#5": 1.876, "O#6": 1.909, "O#7": 1.918, "O#8": 1.918, "O#3": 1.951, "H#2": 2.295}, "principal_axes": [{"axis": "-0.11 0.72 0.69", "force_constant_eV/Å²": 19.1, "own_wavenumber_cm⁻¹": 439, "quartiles_cm⁻¹": [340, 440, 500]}, {"axis": "-0.64 0.48 -0.60", "force_constant_eV/Å²": 17.6, "own_wavenumber_cm⁻¹": 421, "quartiles_cm⁻¹": [290, 400, 480]}, {"axis": "0.76 0.50 -0.41", "force_constant_eV/Å²": 15.8, "own_wavenumber_cm⁻¹": 399, "quartiles_cm⁻¹": [320, 360, 460]}]}], "bonds_by_method_Å": {"H#2–O#3": {"r²SCAN": 0.976, "HSE06": 0.972, "PBEsol": 0.99, "RPBE": 0.98}, "H#2···O#7": {"r²SCAN": 2.08, "HSE06": 2.07, "PBEsol": 2.075, "RPBE": 2.102}, "mean from Al#1 to O#4, O#5, O#6, O#7 and O#8": {"r²SCAN": 1.895, "HSE06": 1.901, "PBEsol": 1.902, "RPBE": 1.896}}, "host_crystal": {"primitive_cell_Å": ["-3.7775 0.0000 0.0000", "0.0000 -3.7775 0.0000", "1.8888 1.8888 4.7904"], "supercell_matrices": {"72 sites": [[-1, -1, -2], [-2, 2, 0], [3, 1, 1]]}}, "run_times": ["r²SCAN relaxation, force constants and local modes, in VASP, in the small cell (73 atoms): 4,100 s on 16 vCPUs (AMD EPYC).", "HSE06 relaxation and displacements, in VASP, in the small cell (73 atoms): 2,441 s on 32 vCPUs (Intel Xeon).", "PBEsol relaxation and displacements, in VASP, in the small cell (73 atoms): 922 s on 16 vCPUs (AMD EPYC).", "RPBE relaxation and displacements, in VASP, in the small cell (73 atoms): 1,069 s on 16 vCPUs (AMD EPYC).", "r²SCAN single point at another spin, in VASP, in the small cell (73 atoms): 382 s on 16 vCPUs (AMD EPYC)."]}